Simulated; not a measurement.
{"series": "Reactions with SiH3 in the gas: abstraction, at a precursor's I", "what_changes": "the precursor, which may be a fragment of one or the product of its earlier exchanges, and may never have been made", "about": "These values are gathered from the members' own records, and the series may have further members that aren't given here. A pair of members is compared in the methods that have both. The methods disagree on it if two put it in opposite orders, each by more than any stated margin, and it's otherwise too close to tell if one is within that margin. Signs are counted likewise. A percentage is null where the mean size is within the margin. Agreement between methods doesn't show that they're right.", "quantities": [{"quantity": "the reaction's enthalpy at 298 K, in kJ/mol", "methods_and_checks": ["Single points in def2-TZVPD in PySCF, on ωB97X-D3(BJ) structures (or in a few cases ωB97X-V's) that the learned potential OrbMol-v2 proposed, with harmonic thermal terms. Each is one reaction of free molecules in the gas, which was listed by rule, and the pair may react faster in another way. Against measurements on small molecules, ωB97M-V missed three of our five marks. Its reaction enthalpies are off by 7 kJ/mol on average (8%) in 27 cases with no transition metal, which passed, and by 20 (24%) in 14 with one, which missed. Its 16 rates of abstraction are off threefold on average, which passed. Its 12 other rates are off twentyfold, and their changes between like cases by 106%, which missed. The worst are its only two of transition metals: Ti(NMe2)4 with NH3 is ten million times too slow, for no known reason, and Fe(CO)4 with H2, which changes spin, 20,000 times too fast. Its 20 activation energies are off by 7 kJ/mol (42%), which missed. In that order CCSD(T), which lacks that Ti case, is off by 6%, 16%, elevenfold, eightfold and 21%. Four more cases have no calculated rate. Nearly all the rates are of silanes and germanes, and none is of Mo, W, Ru, Rh or Ir, nor of an exchange between centres, a silylation, an addition to an oxo or a transfer of O."], "members": [{"member": "CuI + SiH3 → Cu + SiH3I", "note": "Its own record has doubts.", "ωB97M-V": -36.3, "PW6B95-D3(BJ)": -42.6, "PBE0-D3(BJ)": -40.7, "r²SCAN-D4": -26.2}, {"member": "HfI4 + SiH3 → HfI3 + SiH3I", "note": "Its own record has doubts.", "ωB97M-V": 28.8, "PW6B95-D3(BJ)": 44.6, "PBE0-D3(BJ)": 43.8, "r²SCAN-D4": 47.6}, {"member": "MoI4 + SiH3 → MoI3 + SiH3I (MoI4 as a triplet) (MoI3 as a quartet)", "note": "Its own record has doubts.", "ωB97M-V": -113.9, "PW6B95-D3(BJ)": -78.9, "PBE0-D3(BJ)": -81.5, "r²SCAN-D4": -63.8}, {"member": "MoO2I2 + SiH3 → MoO2I + SiH3I", "ωB97M-V": -49.6, "PW6B95-D3(BJ)": -28.6, "PBE0-D3(BJ)": -22.7, "r²SCAN-D4": -3.5}, {"member": "NbI5 + SiH3 → NbI4 + SiH3I", "note": "Its own record has doubts.", "ωB97M-V": -215.0, "PW6B95-D3(BJ)": -174.8, "PBE0-D3(BJ)": -175.9, "r²SCAN-D4": -161.9}, {"member": "SiH2I2 + SiH3 → SiH2I + SiH3I", "ωB97M-V": -8.4, "PW6B95-D3(BJ)": -10.0, "PBE0-D3(BJ)": -8.3, "r²SCAN-D4": -8.5}, {"member": "TaI5 + SiH3 → TaI4 + SiH3I", "note": "Its own record has doubts.", "ωB97M-V": -156.4, "PW6B95-D3(BJ)": -122.6, "PBE0-D3(BJ)": -125.0, "r²SCAN-D4": -118.3}, {"member": "TiI4 + SiH3 → TiI3 + SiH3I", "note": "Its own record has doubts.", "ωB97M-V": -118.3, "PBE0-D3(BJ)": -79.7, "r²SCAN-D4": -44.4}], "agreement": {"margin": 4.0, "all methods": {"on_each_member's_sign": {"agree": 7, "disagree": 0, "too_close_to_tell": 1}, "on_each_pair's_order": {"agree": 25, "disagree": 3}}, "PBE0-D3(BJ) against ωB97M-V": {"on_each_member's_sign": {"agree": 8, "disagree": 0}, "on_each_pair's_order": {"agree": 26, "disagree": 1, "too_close_to_tell": 1}, "mean_difference": 22.4, "mean_absolute_difference_as_percent_of_the_mean_size": 25.9, "mean_absolute_difference_in_changes_between_members_as_percent_of_their_mean_size": 20.1}, "r²SCAN-D4 against ωB97M-V": {"on_each_member's_sign": {"agree": 7, "disagree": 0, "too_close_to_tell": 1}, "on_each_pair's_order": {"agree": 25, "disagree": 3}, "mean_difference": 36.3, "mean_absolute_difference_as_percent_of_the_mean_size": 39.9, "mean_absolute_difference_in_changes_between_members_as_percent_of_their_mean_size": 30.3}, "PW6B95-D3(BJ) against ωB97M-V": {"on_each_member's_sign": {"agree": 7, "disagree": 0}, "on_each_pair's_order": {"agree": 20, "disagree": 1}, "mean_difference": 19.7, "mean_absolute_difference_as_percent_of_the_mean_size": 25.3, "mean_absolute_difference_in_changes_between_members_as_percent_of_their_mean_size": 20.9}}}, {"quantity": "the enthalpy of the fastest path's highest saddle over the free reactants at 298 K, in kJ/mol", "methods_and_checks": ["Single points in def2-TZVPD in PySCF, on ωB97X-D3(BJ) structures (or in a few cases ωB97X-V's) that the learned potential OrbMol-v2 proposed, with harmonic thermal terms. Each is one reaction of free molecules in the gas, which was listed by rule, and the pair may react faster in another way. Against measurements on small molecules, ωB97M-V missed three of our five marks. Its reaction enthalpies are off by 7 kJ/mol on average (8%) in 27 cases with no transition metal, which passed, and by 20 (24%) in 14 with one, which missed. Its 16 rates of abstraction are off threefold on average, which passed. Its 12 other rates are off twentyfold, and their changes between like cases by 106%, which missed. The worst are its only two of transition metals: Ti(NMe2)4 with NH3 is ten million times too slow, for no known reason, and Fe(CO)4 with H2, which changes spin, 20,000 times too fast. Its 20 activation energies are off by 7 kJ/mol (42%), which missed. In that order CCSD(T), which lacks that Ti case, is off by 6%, 16%, elevenfold, eightfold and 21%. Four more cases have no calculated rate. Nearly all the rates are of silanes and germanes, and none is of Mo, W, Ru, Rh or Ir, nor of an exchange between centres, a silylation, an addition to an oxo or a transfer of O."], "members": [{"member": "CuI + SiH3 → Cu + SiH3I", "note": "Its own record has doubts.", "ωB97M-V": -41.7, "PW6B95-D3(BJ)": -56.7, "PBE0-D3(BJ)": -57.2, "r²SCAN-D4": -73.1}, {"member": "HfI4 + SiH3 → HfI3 + SiH3I", "note": "Its own record has doubts.", "ωB97M-V": 31.7, "PW6B95-D3(BJ)": 22.5, "PBE0-D3(BJ)": 26.4, "r²SCAN-D4": 46.4}, {"member": "MoI4 + SiH3 → MoI3 + SiH3I (MoI4 as a triplet) (MoI3 as a quartet)", "note": "Its own record has doubts.", "ωB97M-V": -81.4, "PW6B95-D3(BJ)": -74.6, "PBE0-D3(BJ)": -69.7, "r²SCAN-D4": -42.7}, {"member": "SiH2I2 + SiH3 → SiH2I + SiH3I", "ωB97M-V": 22.6, "PW6B95-D3(BJ)": 6.0, "PBE0-D3(BJ)": 5.6, "r²SCAN-D4": 12.4}], "agreement": {"margin": 4.0, "all methods": {"on_each_member's_sign": {"agree": 4, "disagree": 0}, "on_each_pair's_order": {"agree": 5, "disagree": 1}}, "PW6B95-D3(BJ) against ωB97M-V": {"on_each_member's_sign": {"agree": 4, "disagree": 0}, "on_each_pair's_order": {"agree": 6, "disagree": 0}, "mean_difference": -8.5, "mean_absolute_difference_as_percent_of_the_mean_size": 26.8, "mean_absolute_difference_in_changes_between_members_as_percent_of_their_mean_size": 18.8}, "PBE0-D3(BJ) against ωB97M-V": {"on_each_member's_sign": {"agree": 4, "disagree": 0}, "on_each_pair's_order": {"agree": 6, "disagree": 0}, "mean_difference": -6.52, "mean_absolute_difference_as_percent_of_the_mean_size": 27.9, "mean_absolute_difference_in_changes_between_members_as_percent_of_their_mean_size": 23.9}, "r²SCAN-D4 against ωB97M-V": {"on_each_member's_sign": {"agree": 4, "disagree": 0}, "on_each_pair's_order": {"agree": 5, "disagree": 1}, "mean_difference": 2.95, "mean_absolute_difference_as_percent_of_the_mean_size": 53.6, "mean_absolute_difference_in_changes_between_members_as_percent_of_their_mean_size": 58.3}}}]}